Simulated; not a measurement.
{"series": "Paramagnetic pairs with C on a site of O in α-Al₂O₃, at the charge +1", "what_changes": "its partner (a small v is a vacancy)", "about": "These values are gathered from the members' own records, and the series may have further members that aren't given here. A pair of members is compared in the methods that have both. The methods disagree on it if two put it in opposite orders, each by more than any stated margin, and it's otherwise too close to tell if one is within that margin. Signs are counted likewise. A percentage is null where the mean size is within the margin. Agreement between methods doesn't show that they're right.", "quantities": [{"quantity": "the principal hyperfine coupling of ²⁷Al, for the shell and along the axis where it's largest in HSE06, in MHz", "methods_and_checks": ["These are calculated by DFT in VASP, in HSE06, a dielectric-dependent PBE0, r²SCAN and PBEsol, all at HSE06's static structure, with no spin–orbit coupling. Even in the hybrids, a small isotropic part can be off by tens of per cent or more for that reason, as each record's tests on radicals show. Each cell has one k-point. For the same spin density a coupling goes as 1/S. Against measured couplings, HSE06's median error in size was 7% for nuclei other than transition-metal guests' own, which passed our check, and 39% for those, which missed it: d³ and d⁵ ions were too small, and the d⁷ and d⁸ ions of Co, Ni and Cu too large."], "members": [{"member": "C_O, S = 1/2", "HSE06": 185.0, "DD-PBE0": 185.0, "r²SCAN": 187.0, "PBEsol": 188.0}, {"member": "Cu_i, S = 1", "note": "the PAW file's error in its metal's a is large", "HSE06": 54.0, "DD-PBE0": 54.6, "r²SCAN": 52.1, "PBEsol": 54.5}, {"member": "F_O, S = 1", "note": "another state is close", "HSE06": 59.0, "DD-PBE0": 59.5, "r²SCAN": 56.5, "PBEsol": 59.9}, {"member": "Ga_Al, S = 1/2", "note": "never the lowest charge", "HSE06": -33.5, "DD-PBE0": -35.0, "r²SCAN": -36.9, "PBEsol": -28.3}, {"member": "Ge_Al, S = 1", "HSE06": 30.6, "DD-PBE0": 30.6, "r²SCAN": 29.5, "PBEsol": 34.6}, {"member": "La_Al, S = 1/2", "note": "never the lowest charge", "HSE06": 101.0, "DD-PBE0": 102.0, "r²SCAN": 96.6, "PBEsol": 96.0}, {"member": "N_O, S = 1", "note": "another state is close", "HSE06": 78.2, "DD-PBE0": 78.9, "r²SCAN": 74.7, "PBEsol": 78.6}, {"member": "Si_Al, S = 1", "HSE06": 39.9, "DD-PBE0": 39.8, "r²SCAN": 38.8, "PBEsol": 43.7}, {"member": "Y_Al, S = 1/2", "note": "perhaps not the lowest state", "HSE06": 51.8, "DD-PBE0": 52.5, "r²SCAN": 47.5, "PBEsol": 51.7}, {"member": "v_O, S = 1/2", "HSE06": 94.2, "DD-PBE0": 94.9, "r²SCAN": 88.7, "PBEsol": 92.6}], "agreement": {"margin": 1.0, "all methods": {"on_each_member's_sign": {"agree": 10, "disagree": 0}, "on_each_pair's_order": {"agree": 45, "disagree": 0}}, "DD-PBE0 against HSE06": {"on_each_member's_sign": {"agree": 10, "disagree": 0}, "on_each_pair's_order": {"agree": 45, "disagree": 0}, "mean_difference": 0.26, "mean_absolute_difference_as_percent_of_the_mean_size": 0.8, "mean_absolute_difference_in_changes_between_members_as_percent_of_their_mean_size": 1.2}, "r²SCAN against HSE06": {"on_each_member's_sign": {"agree": 10, "disagree": 0}, "on_each_pair's_order": {"agree": 45, "disagree": 0}, "mean_difference": -2.57, "mean_absolute_difference_as_percent_of_the_mean_size": 4.1, "mean_absolute_difference_in_changes_between_members_as_percent_of_their_mean_size": 4.0}, "PBEsol against HSE06": {"on_each_member's_sign": {"agree": 10, "disagree": 0}, "on_each_pair's_order": {"agree": 45, "disagree": 0}, "mean_difference": 1.11, "mean_absolute_difference_as_percent_of_the_mean_size": 3.4, "mean_absolute_difference_in_changes_between_members_as_percent_of_their_mean_size": 5.6}}}, {"quantity": "the principal hyperfine coupling of ¹⁷O, for the shell and along the axis where it's largest in HSE06, in MHz", "methods_and_checks": ["These are calculated by DFT in VASP, in HSE06, a dielectric-dependent PBE0, r²SCAN and PBEsol, all at HSE06's static structure, with no spin–orbit coupling. Even in the hybrids, a small isotropic part can be off by tens of per cent or more for that reason, as each record's tests on radicals show. Each cell has one k-point. For the same spin density a coupling goes as 1/S. Against measured couplings, HSE06's median error in size was 7% for nuclei other than transition-metal guests' own, which passed our check, and 39% for those, which missed it: d³ and d⁵ ions were too small, and the d⁷ and d⁸ ions of Co, Ni and Cu too large."], "members": [{"member": "C_O, S = 1/2", "HSE06": -23.2, "DD-PBE0": -23.2, "r²SCAN": -25.7, "PBEsol": -23.5}, {"member": "Cu_i, S = 1", "note": "the PAW file's error in its metal's a is large", "HSE06": -32.1, "DD-PBE0": -32.3, "r²SCAN": -33.9, "PBEsol": -31.1}, {"member": "F_O, S = 1", "note": "another state is close", "HSE06": -30.5, "DD-PBE0": -31.0, "r²SCAN": -32.4, "PBEsol": -28.4}, {"member": "Ga_Al, S = 1/2", "note": "never the lowest charge", "HSE06": -47.3, "DD-PBE0": -48.2, "r²SCAN": -51.4, "PBEsol": -43.3}, {"member": "Ge_Al, S = 1", "HSE06": -30.1, "DD-PBE0": -30.6, "r²SCAN": -32.2, "PBEsol": -27.8}, {"member": "La_Al, S = 1/2", "note": "never the lowest charge", "HSE06": -131.0, "DD-PBE0": -132.0, "r²SCAN": -135.0, "PBEsol": -123.0}, {"member": "N_O, S = 1", "note": "another state is close", "HSE06": -15.0, "DD-PBE0": -15.0, "r²SCAN": -16.4, "PBEsol": -15.0}, {"member": "Si_Al, S = 1", "HSE06": -29.6, "DD-PBE0": -30.1, "r²SCAN": -31.7, "PBEsol": -27.6}, {"member": "Y_Al, S = 1/2", "note": "perhaps not the lowest state", "HSE06": -43.2, "DD-PBE0": -43.8, "r²SCAN": -47.4, "PBEsol": -41.1}, {"member": "v_O, S = 1/2", "HSE06": -36.1, "DD-PBE0": -36.6, "r²SCAN": -38.3, "PBEsol": -34.6}], "agreement": {"margin": 1.0, "all methods": {"on_each_member's_sign": {"agree": 10, "disagree": 0}, "on_each_pair's_order": {"agree": 42, "disagree": 0, "too_close_to_tell": 3}}, "DD-PBE0 against HSE06": {"on_each_member's_sign": {"agree": 10, "disagree": 0}, "on_each_pair's_order": {"agree": 42, "disagree": 0, "too_close_to_tell": 3}, "mean_difference": -0.47, "mean_absolute_difference_as_percent_of_the_mean_size": 1.1, "mean_absolute_difference_in_changes_between_members_as_percent_of_their_mean_size": 1.3}, "r²SCAN against HSE06": {"on_each_member's_sign": {"agree": 10, "disagree": 0}, "on_each_pair's_order": {"agree": 42, "disagree": 0, "too_close_to_tell": 3}, "mean_difference": -2.63, "mean_absolute_difference_as_percent_of_the_mean_size": 6.3, "mean_absolute_difference_in_changes_between_members_as_percent_of_their_mean_size": 4.1}, "PBEsol against HSE06": {"on_each_member's_sign": {"agree": 10, "disagree": 0}, "on_each_pair's_order": {"agree": 42, "disagree": 0, "too_close_to_tell": 3}, "mean_difference": 2.27, "mean_absolute_difference_as_percent_of_the_mean_size": 5.6, "mean_absolute_difference_in_changes_between_members_as_percent_of_their_mean_size": 8.5}}}]}